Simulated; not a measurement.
{"material": "P6₃/mmc AuSn(10-10) on I-42d AgInS₂(110)", "family": "metals on semiconductors and insulators", "design": {"substrate": "AgInS2", "film": "AuSn", "fit": 1}, "method": "One abrupt interface between two stoichiometric slabs in vacuum, at 0 K, with the film strained to the substrate. Indices are on the axes of each space group's standard setting. Each crystal was relaxed beforehand in r²SCAN+rVV10 in VASP. The learned potential PET-MAD ranked its faces and endings, and with D3 chose the arrangement, and but for magnetic metals and some other magnets set the film's thinning and inner displacements and each slab's far face, which DFT holds as they are. r²SCAN+rVV10 in our DFT code (PAW, 480 eV, dipole correction) relaxed up to 6 Å on each side of the interface, and the same atoms of each slab alone, for up to three pairs of endings. The values are those of the pair with the highest work of separation less the cost of its two cuts, which is the potential's less what the bare slabs gain in DFT. Band edges are those of the unstrained bulk crystals in HSE06, plus any spin–orbit shift from r²SCAN in VASP, lined up by the atoms' potentials in each slab's middle, and followed to the interface along any field there.", "check_against_measurements": {"summary": "The barriers were compared with published measurements on 249 pairs, whatever face was measured and with a pair's two barriers related by its measured gap, and were 0.45 eV off for electrons and 0.53 for holes (root mean square), with the largest misses on wide gaps. Their differences between two substrates under one metal beat predicting none, though for electrons only narrowly without the gaps of over 5 eV, but those between two metals on one substrate didn't: they were 0.44 eV off against 0.38, though 70% of those measured at 0.2 eV or more had the right sign. The works were compared with those of 62 pairs, mostly from liquid drops on ceramics or glass and then raised by 28% (the median by which the solid metals' calculated surface energies exceed their liquids' measured surface tensions), and were 0.76 J/m² too high on average, most of all on nitrides, SiC and diamond, and their differences were worse than predicting none (1.04 against 0.54 J/m²). The dipole is unchecked. Where two metals' barriers were calculated to differ by 0.65 eV or more, the measured difference was typically a third of that, so a ranking of metals is the calculation's, and may not hold in real contacts. The 25 electron barriers that were calculated at 0.6 eV or less, with 1.5 eV or more for holes, were 0.5 eV too low on average. About a fifth of the library was added after this comparison: most of its magnets, ordered alloys and semimetals, every crystal of over 24 atoms, and those with Pr, Nd or a noble gas. Eleven electron barriers with those metals, seven of them Cr's, were then 0.77 eV off, or 0.43 without Cr on BN, which was 2.2 eV too low. Three more were stopped unfinished.", "properties": {"electron barrier": {"bar": "missed, with an error in a change of substrate of 0.63 eV, against a bar of 0.40 and 1.31 for predicting no change", "least_change_taken_as_resolved": "0.65 eV"}, "hole barrier": {"bar": "missed, with an error in a change of substrate of 0.80 eV, against a bar of 0.40 and 1.71 for predicting no change", "least_change_taken_as_resolved": "0.8 eV"}}, "failed": {"a barrier's change between two metals on one substrate": "an error of 0.44 eV, against a bar of 0.40 and 0.38 for predicting no change", "work of separation": "an error in a change of 1.04 J/m², against a bar of 0.45 and 0.54 for predicting no change"}}, "known_limit": "Against measurements of liquid metals on crystals with a gap, this method's works of separation did worse than predicting no change. They are those of ideal, clean faces, and can be many times the measured ones, above all on diamond, SiC and nitrides. Our DFT code often warns that a k-mesh, which is shifted off Γ, lacks the crystal's symmetry. For 107 bulk crystals with that warning, the HSE06 gaps were within 0.1 eV of VASP's. Its effect on the slabs is untested.", "warnings": ["Nothing tests how far the two crystals would react in time, or whether this interface could be grown. Other faces, endings or oxygen contents can give very different values."], "caution": "Some of these results are doubtful; see the notes after them.", "substrate": {"formula": "AgInS2", "space_group": "I-42d", "lattice_lengths_A": [5.877, 5.877, 11.228], "face": "(110)", "cells_in_the_ending": 1, "outer_planes_before_relaxing": "AgInS₂, AgInS₂ at 2.1 Å", "on_the_relaxed_bare_face": "each element's outermost atom lies at a depth of 0.0 Å for S, 1.0 Å for In and 1.0 Å for Ag", "hse06_gap_eV": 1.45, "r2scan_rvv10_gap_without_spin_orbit_coupling_eV": 0.78, "spin_orbit_coupling_included": true, "bare_ionisation_energy_eV": 6.36, "bare_electron_affinity_eV": 4.9}, "film": {"formula": "AuSn", "space_group": "P6_3/mmc", "lattice_lengths_A": [4.334, 4.334, 5.586], "face": "(10-10)", "cells_in_the_ending": 1, "outer_planes_before_relaxing": "Sn, Au₂ at 1.3 Å, Sn at 2.5 Å", "on_the_relaxed_bare_face": "each element's outermost atom lies at a depth of 0.0 Å for Sn and 1.3 Å for Au", "note": "The lattice lengths are the unstrained crystal's, and the bare levels the strained film's.", "bare_work_function_eV": 4.4}, "fit": "2 cells of AuSn(10-10) on 1 of AgInS₂(110), with [1-213] along [1-11], in 46.7 Å² and 76 atoms; the film is strained by +0.5% and −4.1% in the plane and +2.8% along its normal", "values": {"electron_barrier_eV": 0.2, "hole_barrier_eV": 1.26, "work_of_separation_J_per_m2": 1.06, "shortest_distance_across_A": 2.48, "interface_dipole_eV": -0.7}, "standard_errors": {"electron_barrier_eV": 0.2, "hole_barrier_eV": 0.2, "interface_dipole_eV": 0.2}, "definitions": {"electron_barrier_eV": "The substrate's conduction edge less the Fermi level.", "hole_barrier_eV": "The Fermi level less the substrate's valence edge.", "work_of_separation_J_per_m2": "The energy to part the interface into two relaxed slabs, with the film still strained.", "shortest_distance_across_A": "The shortest distance between an atom of the substrate and one of the film.", "interface_dipole_eV": "How far joining raises the film's levels against the substrate's, from where a common vacuum level puts them.", "standard_errors": "Rough allowances for tied endings, a field in a slab, charge in r²SCAN's bands or a semimetal's gap on the k-mesh. They aren't statistical, and leave out the method's own error."}, "search": ["the learned potential PET-MAD, with D3's dispersion, relaxed 32 placings, and has a work of separation of 1.14 J/m² for this one", "AgInS₂ ends, before relaxing and in one cell of its face, in AgInS₂, AgInS₂ at 2.1 Å", "AuSn ends, before relaxing and in one cell of its face, in Sn, Au₂ at 1.3 Å, Sn at 2.5 Å"], "other_endings": [], "bonding": "shortest distance across 2.48 Å (Sn–S, the film's atom first); contacts within 1.17 times their covalent radii and 0.7 Å of both atoms' shortest: Sn–S 4.3 per nm² at 2.48–2.57 Å, Au–In 2.1 per nm² at 2.69 Å, Au–Ag 4.3 per nm² at 2.77–3.06 Å", "structure": {"cell_A": [[6.985, 0.0, 0.0], [-2.04, 6.68, 0.0], [0.0, 0.0, 50.4]], "symbols": "S Ag In S S Ag In S S Ag In S S Ag In S S Ag In S S Ag In S S Ag In S S Ag In S S Ag In S S Ag In S S Ag In S Sn Au Au Sn Sn Au Au Sn Sn Au Au Sn Sn Au Au Sn Sn Au Au Sn Sn Au Au Sn Sn Au Au Sn Sn Au Au Sn", "substrate_atoms": 44, "positions_from_the_learned_potential_A": [[2.33, 0.76, 6.75], [2.69, 2.94, 7.8], [-1.61, 6.46, 7.77], [4.9, 4.12, 7.27], [5.76, 0.76, 9.28], [3.2, 0.15, 9.03], [5.97, 3.22, 9.29], [1.25, 4.23, 9.4], [4.82, 4.1, 11.32], [-2.02, 6.64, 11.38], [2.47, 3.36, 11.37], [2.4, 0.87, 11.38], [1.37, 4.21, 13.4], [5.96, 3.34, 13.44], [3.49, 0.0, 13.44], [5.83, 0.8, 13.48], [2.34, 0.8, 15.48], [2.47, 3.34, 15.52], [6.98, 0.0, 15.52], [4.86, 4.21, 15.56], [5.88, 0.87, 17.55], [3.49, 0.0, 17.6], [5.96, 3.34, 17.6], [1.32, 4.14, 17.64], [4.81, 4.14, 19.63], [6.98, 0.0, 19.67], [2.47, 3.34, 19.67], [2.39, 0.87, 19.72], [1.37, 4.21, 21.71], [5.96, 3.34, 21.75], [3.49, 0.0, 21.75], [5.83, 0.8, 21.79], [2.3, 0.85, 23.74], [2.37, 3.39, 23.91], [6.96, 0.0, 23.85], [4.8, 4.21, 23.83], [5.96, 0.87, 25.96], [1.59, 6.67, 25.69], [-1.01, 3.34, 25.79], [1.28, 4.2, 26.03], [4.63, 4.27, 27.7], [6.92, 0.17, 28.38], [2.23, 3.4, 28.22], [2.33, 0.94, 27.68], [2.4, 3.43, 43.65], [0.03, 2.6, 42.37], [2.31, 0.92, 42.37], [0.14, 5.1, 41.12], [1.16, 1.75, 39.9], [1.27, 4.26, 38.6], [3.52, 2.59, 38.6], [3.41, 0.08, 37.25], [2.39, 3.42, 36.1], [0.02, 2.61, 34.79], [2.26, 0.92, 34.73], [0.17, 5.07, 33.38], [1.03, 1.84, 32.27], [1.25, 4.29, 30.55], [3.41, 2.67, 31.21], [3.3, 0.23, 29.84], [6.91, 0.09, 43.65], [2.5, 5.94, 42.37], [4.78, 4.26, 42.37], [4.65, 1.76, 41.12], [3.63, 5.09, 39.9], [5.78, 0.92, 38.6], [-0.99, 5.93, 38.6], [5.88, 3.42, 37.25], [6.91, 0.08, 36.1], [2.48, 5.93, 34.8], [4.76, 4.28, 34.73], [4.67, 1.74, 33.48], [3.52, 5.19, 32.28], [5.73, 0.95, 30.79], [-1.06, 5.99, 31.09], [5.71, 3.51, 29.88]], "relaxed_positions_A": [[2.33, 0.76, 6.75], [2.69, 2.94, 7.8], [-1.61, 6.46, 7.77], [4.9, 4.12, 7.27], [5.76, 0.76, 9.28], [3.2, 0.15, 9.03], [5.97, 3.22, 9.29], [1.25, 4.23, 9.4], [4.82, 4.1, 11.32], [-2.02, 6.64, 11.38], [2.47, 3.36, 11.37], [2.4, 0.87, 11.38], [1.37, 4.21, 13.4], [5.96, 3.34, 13.44], [3.49, 0.0, 13.44], [5.83, 0.8, 13.48], [2.34, 0.8, 15.48], [2.47, 3.34, 15.52], [6.98, 0.0, 15.52], [4.86, 4.21, 15.56], [5.88, 0.87, 17.55], [3.49, 0.0, 17.6], [5.96, 3.34, 17.6], [1.32, 4.14, 17.64], [4.81, 4.14, 19.63], [6.98, 0.0, 19.67], [2.47, 3.34, 19.67], [2.39, 0.87, 19.72], [1.37, 4.21, 21.71], [5.96, 3.34, 21.75], [3.49, 0.0, 21.75], [5.83, 0.8, 21.79], [2.3, 0.87, 23.73], [2.36, 3.42, 23.95], [6.96, 0.03, 23.86], [4.78, 4.23, 23.81], [5.92, 0.9, 25.95], [1.54, 6.71, 25.72], [-1.07, 3.37, 25.8], [1.22, 4.22, 26.04], [4.57, 4.32, 27.7], [6.84, 0.24, 28.39], [2.18, 3.42, 28.25], [2.26, 0.97, 27.7], [2.45, 3.4, 43.68], [0.07, 2.57, 42.41], [2.35, 0.89, 42.41], [0.19, 5.07, 41.16], [1.2, 1.73, 39.94], [1.31, 4.23, 38.64], [3.57, 2.56, 38.64], [3.46, 0.05, 37.29], [2.44, 3.4, 36.14], [0.07, 2.58, 34.83], [2.3, 0.88, 34.73], [0.22, 5.04, 33.39], [1.09, 1.79, 32.3], [1.28, 4.27, 30.64], [3.46, 2.62, 31.17], [3.39, 0.18, 29.77], [6.96, 0.06, 43.68], [2.54, 5.91, 42.41], [4.82, 4.23, 42.41], [4.7, 1.73, 41.16], [3.68, 5.07, 39.94], [5.83, 0.89, 38.64], [-0.94, 5.9, 38.64], [5.93, 3.39, 37.29], [6.95, 0.06, 36.14], [2.53, 5.9, 34.83], [4.81, 4.26, 34.74], [4.72, 1.71, 33.48], [3.59, 5.13, 32.31], [5.77, 0.91, 30.86], [-1.02, 5.95, 31.04], [5.78, 3.42, 29.78]], "largest_force_eV_per_A": 0.037}, "notes_on_the_results": {"warnings": ["The Fermi level has reached r²SCAN's own conduction band, whose carriers hold it back, so the barriers are less sure. The edges are read just behind the relaxed atoms."]}, "run_times": ["structure search with the learned potential PET-MAD and D3 (76 atoms): 160 s on 16 vCPUs (AMD EPYC).", "r²SCAN+rVV10 potentials and edges of a bulk crystal in our DFT code (8 atoms): 7 s on 16 vCPUs (AMD EPYC).", "HSE06 band edges of a bulk crystal in our DFT code (8 atoms): 20 s on 16 vCPUs (AMD EPYC).", "r²SCAN+rVV10 relaxation of a slab in our DFT code, 3 runs (32 to 76 atoms): 103 to 583 s each on 16 vCPUs (Intel Xeon).", "r²SCAN+rVV10 single point of a slab in our DFT code, 3 runs (32 to 76 atoms): 45 to 439 s each on 16 vCPUs (AMD EPYC, Intel Xeon)."]}